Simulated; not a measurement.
{"material": "Fm-3m ZrO₂(111) on Pmn2₁ Cu₂MgSiSe₄(110)", "family": "junctions of semiconductors and insulators", "design": {"substrate": "Cu2MgSiSe4", "film": "ZrO2 Fm-3m", "fit": 1}, "method": "One abrupt interface between two stoichiometric slabs in vacuum, at 0 K, with the film strained to the substrate. Indices are on the axes of each space group's standard setting. Each crystal was relaxed beforehand in r²SCAN+rVV10 in VASP. The learned potential PET-MAD ranked its faces and endings, and with D3 chose the arrangement, and but for magnetic metals and some other magnets set the film's thinning and inner displacements and each slab's far face, which DFT holds as they are. r²SCAN+rVV10 in our DFT code (PAW, 480 eV, dipole correction) relaxed up to 6 Å on each side of the interface, and the same atoms of each slab alone, for up to three pairs of endings. The values are those of the pair with the highest work of separation less the cost of its two cuts, which is the potential's less what the bare slabs gain in DFT. Band edges are those of the unstrained bulk crystals in HSE06, plus any spin–orbit shift from r²SCAN in VASP, lined up by the atoms' potentials in each slab's middle, and followed to the interface along any field there.", "check_against_measurements": {"summary": "The valence offsets were compared with published measurements on 103 pairs, whatever face was measured, and the conduction offsets on 40, many of them derived from measured gaps. They were 0.91 and 0.93 eV off (root mean square). Half of the valence offsets were within 0.38 eV, but 19 missed by over 1 eV, and the worst by 3.9 eV. Sorted afterwards, those with a face that is said to be made neutral by a partly filled plane, or with a warning of a field, did no better than predicting no change, and those with a gap of over 6 eV were about 1.2 eV off. The work and the dipole are unchecked. About a fifth of the library was added after this comparison: most of its magnets, ordered alloys and semimetals, every crystal of over 24 atoms, and those with Pr, Nd or a noble gas.", "properties": {"valence offset": {"bar": "missed, with a mean error in a change of 0.92 eV, against a bar of 0.35 and 1.76 for predicting no change", "least_change_taken_as_resolved": "0.95 eV"}, "conduction offset": {"bar": "missed, with a mean error in a change of 0.70 eV, against a bar of 0.35 and 1.42 for predicting no change", "least_change_taken_as_resolved": "0.95 eV"}}}, "known_limit": "Our DFT code often warns that a k-mesh, which is shifted off Γ, lacks the crystal's symmetry. For 107 bulk crystals with that warning, the HSE06 gaps were within 0.1 eV of VASP's. Its effect on the slabs is untested.", "warnings": ["Nothing tests how far the two crystals would react in time, or whether this interface could be grown. Other faces, endings or oxygen contents can give very different values."], "substrate": {"formula": "Cu2MgSiSe4", "space_group": "Pmn2_1", "lattice_lengths_A": [7.916, 6.763, 6.495], "face": "(110)", "cells_in_the_ending": 1, "outer_planes_before_relaxing": "MgSe, CuSe at 0.4 Å, CuSe at 1.3 Å, SiSe at 1.8 Å", "on_the_relaxed_bare_face": "each element's outermost atom lies at a depth of 0.0 Å for Se, 1.0 Å for Cu, 1.0 Å for Mg and 1.7 Å for Si", "hse06_gap_eV": 2.12, "r2scan_rvv10_gap_without_spin_orbit_coupling_eV": 1.35, "spin_orbit_coupling_included": true, "bare_ionisation_energy_eV": 5.66, "bare_electron_affinity_eV": 3.54}, "film": {"formula": "ZrO2", "space_group": "Fm-3m", "lattice_lengths_A": [5.081, 5.081, 5.081], "face": "(111)", "cells_in_the_ending": 1, "outer_planes_before_relaxing": "O, Zr at 0.7 Å, O at 1.5 Å, O at 2.9 Å", "on_the_relaxed_bare_face": "each element's outermost atom lies at a depth of 0.0 Å for O and 0.9 Å for Zr", "note": "The lattice lengths are the unstrained crystal's, and the bare levels the strained film's.", "hse06_gap_eV": 5.0, "r2scan_rvv10_gap_without_spin_orbit_coupling_eV": 3.89, "spin_orbit_coupling_included": true, "bare_ionisation_energy_eV": 7.93, "bare_electron_affinity_eV": 2.93}, "fit": "6 cells of ZrO₂(111) on 1 of Cu₂MgSiSe₄(110), with [1-21] along [001], in 67.6 Å² and 206 atoms; the film is strained by +4.4% and −3.4% in the plane and −0.1% along its normal", "values": {"valence_offset_eV": -2.68, "conduction_offset_eV": 0.19, "work_of_separation_J_per_m2": 0.62, "shortest_distance_across_A": 1.92, "interface_dipole_eV": -0.42, "alignment": "straddling (type I), with the lower conduction edge in Cu₂MgSiSe₄ and the higher valence edge in Cu₂MgSiSe₄"}, "standard_errors": {}, "definitions": {"valence_offset_eV": "The film's valence edge less the substrate's.", "conduction_offset_eV": "The film's conduction edge less the substrate's.", "work_of_separation_J_per_m2": "The energy to part the interface into two relaxed slabs, with the film still strained.", "shortest_distance_across_A": "The shortest distance between an atom of the substrate and one of the film.", "interface_dipole_eV": "How far joining raises the film's levels against the substrate's, from where a common vacuum level puts them."}, "search": ["the learned potential PET-MAD, with D3's dispersion, relaxed 32 placings, and has a work of separation of 0.69 J/m² for this one", "Cu₂MgSiSe₄ ends, before relaxing and in one cell of its face, in MgSe, CuSe at 0.4 Å, CuSe at 1.3 Å, SiSe at 1.8 Å", "ZrO₂ ends, before relaxing and in one cell of its face, in O, Zr at 0.7 Å, O at 1.5 Å, O at 2.9 Å"], "other_endings": [], "bonding": "shortest distance across 1.92 Å (O–Mg, the film's atom first); contacts within 1.17 times their covalent radii and 0.7 Å of both atoms' shortest: O–Mg 1.5 per nm² at 1.92 Å, Zr–Se 3.0 per nm² at 3.01–3.44 Å", "structure": {"cell_A": [[6.495, 0.0, 0.0], [0.0, 10.411, 0.0], [0.0, 0.0, 60.48]], "symbols": "Mg Se Cu Se Cu Se Si Se Se Si Se Cu Se Cu Se Mg Mg Se Cu Se Cu Se Si Se Se Si Se Cu Se Cu Se Mg Mg Se Cu Se Cu Se Si Se Se Si Se Cu Se Cu Se Mg Mg Se Cu Se Cu Se Si Se Se Si Se Cu Se Cu Se Mg Mg Se Cu Se Cu Se Si Se Se Si Se Cu Se Cu Se Mg O Zr O O Zr O O Zr O O Zr O O Zr O O Zr O O Zr O O Zr O O Zr O O Zr O O Zr O O Zr O O Zr O O Zr O O Zr O O Zr O O Zr O O Zr O O Zr O O Zr O O Zr O O Zr O O Zr O O Zr O O Zr O O Zr O O Zr O O Zr O O Zr O O Zr O O Zr O O Zr O O Zr O O Zr O O Zr O O Zr O O Zr O O Zr O O Zr O O Zr O O Zr O O Zr O", "substrate_atoms": 80, "positions_from_the_learned_potential_A": [[6.12, 7.32, 8.28], [3.87, 6.82, 7.26], [3.12, 8.77, 8.31], [0.9, 9.46, 7.83], [6.1, 3.32, 9.22], [3.95, 3.35, 8.41], [3.26, 5.42, 8.96], [0.95, 5.29, 9.01], [4.3, 10.22, 9.74], [0.1, 10.11, 9.85], [0.98, 1.76, 10.26], [3.43, 2.02, 10.29], [4.07, 6.18, 11.01], [6.49, 6.36, 10.95], [0.73, 8.61, 11.49], [3.32, 8.62, 11.51], [0.08, 2.63, 12.48], [3.99, 2.6, 12.52], [3.24, 4.85, 12.89], [0.86, 5.07, 12.89], [6.49, 9.43, 13.63], [4.1, 9.46, 13.84], [3.3, 1.18, 14.19], [1.01, 1.09, 14.28], [4.26, 5.82, 14.84], [0.06, 5.74, 14.94], [0.86, 7.86, 15.28], [3.24, 7.9, 15.49], [4.1, 1.85, 16.23], [6.49, 2.06, 16.23], [0.74, 4.32, 16.6], [3.33, 4.29, 16.64], [0.08, 8.65, 17.62], [3.99, 8.61, 17.67], [3.24, 0.46, 18.03], [0.86, 0.68, 18.04], [6.49, 5.03, 18.77], [4.1, 5.07, 18.98], [3.3, 7.2, 19.33], [1.01, 7.11, 19.43], [4.26, 1.43, 19.98], [0.06, 1.35, 20.08], [0.86, 3.47, 20.42], [3.24, 3.51, 20.64], [4.1, 7.87, 21.37], [6.49, 8.08, 21.38], [0.74, 10.34, 21.74], [3.33, 10.3, 21.78], [0.08, 4.26, 22.77], [3.99, 4.22, 22.81], [3.24, 6.48, 23.17], [0.86, 6.7, 23.18], [6.49, 0.64, 23.91], [4.1, 0.68, 24.13], [3.3, 2.8, 24.47], [1.01, 2.72, 24.57], [4.26, 7.45, 25.12], [0.06, 7.37, 25.22], [0.86, 9.49, 25.56], [3.24, 9.53, 25.78], [4.1, 3.47, 26.51], [6.49, 3.69, 26.52], [0.76, 5.93, 26.86], [3.32, 5.89, 26.89], [0.09, 10.33, 27.93], [4.0, 10.32, 27.91], [3.26, 2.15, 28.44], [0.86, 2.36, 28.34], [0.16, 6.46, 29.13], [4.22, 6.74, 29.13], [3.36, 8.83, 29.53], [1.07, 8.65, 29.6], [4.25, 3.18, 30.37], [0.07, 3.1, 30.39], [0.77, 5.14, 31.01], [2.94, 5.15, 30.27], [4.19, 9.37, 31.56], [6.35, 10.03, 31.03], [0.75, 1.56, 31.92], [3.31, 1.37, 31.86], [4.3, 8.6, 53.22], [0.27, 8.6, 52.37], [5.5, 10.34, 51.65], [0.2, 8.6, 50.23], [5.6, 10.33, 49.49], [4.54, 8.6, 48.75], [5.72, 10.34, 47.3], [4.62, 8.6, 46.56], [0.27, 8.6, 45.83], [4.63, 8.6, 44.37], [0.29, 8.6, 43.63], [5.68, 10.34, 42.9], [0.3, 8.6, 41.44], [5.7, 10.34, 40.7], [4.6, 8.6, 39.97], [5.75, 10.33, 38.51], [4.72, 8.59, 37.77], [0.41, 8.69, 36.95], [4.78, 8.45, 35.57], [0.44, 8.59, 34.84], [5.85, 10.27, 34.2], [4.3, 1.66, 53.22], [0.27, 1.66, 52.37], [5.5, 3.4, 51.65], [0.2, 1.66, 50.23], [5.6, 3.39, 49.49], [4.54, 1.66, 48.75], [5.72, 3.4, 47.3], [4.62, 1.66, 46.56], [0.27, 1.66, 45.83], [4.63, 1.66, 44.37], [0.29, 1.66, 43.63], [5.68, 3.4, 42.9], [0.3, 1.66, 41.44], [5.7, 3.4, 40.7], [4.6, 1.66, 39.97], [5.72, 3.39, 38.52], [4.72, 1.66, 37.85], [0.36, 1.68, 37.11], [4.77, 1.65, 35.75], [0.17, 1.67, 34.96], [5.79, 3.46, 34.16], [1.05, 10.34, 53.22], [3.52, 10.34, 52.37], [2.25, 1.66, 51.65], [3.45, 10.34, 50.23], [2.36, 1.66, 49.49], [1.29, 10.34, 48.75], [2.47, 1.66, 47.3], [1.37, 10.34, 46.56], [3.52, 10.34, 45.83], [1.39, 10.34, 44.37], [3.53, 10.34, 43.63], [2.44, 1.66, 42.9], [3.55, 10.34, 41.44], [2.45, 1.66, 40.7], [1.35, 10.34, 39.97], [2.59, 1.67, 38.46], [1.49, 10.36, 37.74], [3.61, 10.24, 37.01], [1.63, 0.19, 35.5], [3.7, 10.28, 34.91], [3.36, 1.66, 33.74], [4.3, 5.13, 53.22], [0.27, 5.13, 52.37], [5.5, 6.87, 51.65], [0.2, 5.13, 50.23], [5.6, 6.86, 49.49], [4.54, 5.13, 48.75], [5.72, 6.87, 47.3], [4.62, 5.13, 46.56], [0.27, 5.13, 45.83], [4.63, 5.13, 44.37], [0.29, 5.13, 43.63], [5.68, 6.87, 42.9], [0.3, 5.13, 41.44], [5.7, 6.87, 40.7], [4.6, 5.13, 39.97], [5.84, 6.87, 38.46], [4.76, 5.13, 37.76], [0.37, 5.01, 36.98], [4.82, 5.31, 35.56], [0.4, 5.14, 34.82], [6.33, 6.89, 33.91], [1.05, 3.4, 53.22], [3.52, 3.39, 52.37], [2.25, 5.13, 51.65], [3.45, 3.4, 50.23], [2.36, 5.13, 49.49], [1.29, 3.4, 48.75], [2.47, 5.13, 47.3], [1.37, 3.4, 46.56], [3.52, 3.4, 45.83], [1.39, 3.4, 44.37], [3.53, 3.4, 43.63], [2.44, 5.13, 42.9], [3.55, 3.4, 41.44], [2.45, 5.13, 40.7], [1.35, 3.4, 39.97], [2.49, 5.13, 38.52], [1.52, 3.4, 37.72], [3.61, 3.5, 36.97], [1.59, 3.21, 35.46], [3.7, 3.45, 34.84], [2.68, 5.13, 34.08], [1.05, 6.87, 53.22], [3.52, 6.86, 52.37], [2.25, 8.6, 51.65], [3.45, 6.87, 50.23], [2.36, 8.6, 49.49], [1.29, 6.87, 48.75], [2.47, 8.6, 47.3], [1.37, 6.87, 46.56], [3.52, 6.87, 45.83], [1.39, 6.87, 44.37], [3.53, 6.87, 43.63], [2.44, 8.6, 42.9], [3.55, 6.87, 41.44], [2.45, 8.6, 40.7], [1.35, 6.87, 39.97], [2.5, 8.6, 38.52], [1.47, 6.86, 37.86], [3.59, 6.86, 37.14], [1.55, 6.8, 35.74], [3.45, 6.85, 35.02], [2.55, 8.6, 34.2]], "relaxed_positions_A": [[6.12, 7.32, 8.28], [3.87, 6.82, 7.26], [3.12, 8.77, 8.31], [0.9, 9.46, 7.83], [6.1, 3.32, 9.22], [3.95, 3.35, 8.41], [3.26, 5.42, 8.96], [0.95, 5.29, 9.01], [4.3, 10.22, 9.74], [0.1, 10.11, 9.85], [0.98, 1.76, 10.26], [3.43, 2.02, 10.29], [4.07, 6.18, 11.01], [6.49, 6.36, 10.95], [0.73, 8.61, 11.49], [3.32, 8.62, 11.51], [0.08, 2.63, 12.48], [3.99, 2.6, 12.52], [3.24, 4.85, 12.89], [0.86, 5.07, 12.89], [6.49, 9.43, 13.63], [4.1, 9.46, 13.84], [3.3, 1.18, 14.19], [1.01, 1.09, 14.28], [4.26, 5.82, 14.84], [0.06, 5.74, 14.94], [0.86, 7.86, 15.28], [3.24, 7.9, 15.49], [4.1, 1.85, 16.23], [6.49, 2.06, 16.23], [0.74, 4.32, 16.6], [3.33, 4.29, 16.64], [0.08, 8.65, 17.62], [3.99, 8.61, 17.67], [3.24, 0.46, 18.03], [0.86, 0.68, 18.04], [6.49, 5.03, 18.77], [4.1, 5.07, 18.98], [3.3, 7.2, 19.33], [1.01, 7.11, 19.43], [4.26, 1.43, 19.98], [0.06, 1.35, 20.08], [0.86, 3.47, 20.42], [3.24, 3.51, 20.64], [4.1, 7.87, 21.37], [6.49, 8.08, 21.38], [0.74, 10.34, 21.74], [3.33, 10.3, 21.78], [0.08, 4.26, 22.77], [3.99, 4.22, 22.81], [3.24, 6.48, 23.17], [0.86, 6.7, 23.18], [6.49, 0.64, 23.91], [4.1, 0.68, 24.13], [3.3, 2.8, 24.47], [1.01, 2.72, 24.57], [4.26, 7.45, 25.12], [0.06, 7.37, 25.22], [0.86, 9.49, 25.56], [3.24, 9.53, 25.78], [4.1, 3.47, 26.51], [6.49, 3.69, 26.52], [0.74, 5.93, 26.88], [3.31, 5.9, 26.88], [0.09, 10.31, 27.91], [3.98, 10.32, 27.93], [3.24, 2.17, 28.39], [0.85, 2.36, 28.36], [0.11, 6.5, 29.13], [4.19, 6.73, 29.16], [3.34, 8.83, 29.55], [1.05, 8.66, 29.64], [4.25, 3.17, 30.33], [0.06, 3.11, 30.39], [0.74, 5.16, 31.01], [2.94, 5.14, 30.32], [4.18, 9.39, 31.58], [6.36, 10.03, 31.08], [0.74, 1.58, 31.96], [3.3, 1.37, 31.82], [4.28, 8.6, 53.2], [0.25, 8.6, 52.36], [5.48, 10.34, 51.63], [0.19, 8.6, 50.21], [5.58, 10.33, 49.47], [4.52, 8.6, 48.74], [5.7, 10.34, 47.28], [4.6, 8.6, 46.54], [0.25, 8.6, 45.81], [4.61, 8.6, 44.35], [0.27, 8.6, 43.61], [5.67, 10.34, 42.88], [0.28, 8.6, 41.42], [5.68, 10.34, 40.68], [4.58, 8.6, 39.95], [5.75, 10.33, 38.5], [4.74, 8.6, 37.72], [0.37, 8.7, 36.93], [4.76, 8.44, 35.54], [0.44, 8.58, 34.81], [5.85, 10.27, 34.21], [4.28, 1.66, 53.2], [0.25, 1.66, 52.36], [5.48, 3.4, 51.63], [0.19, 1.66, 50.21], [5.58, 3.39, 49.47], [4.52, 1.66, 48.74], [5.7, 3.39, 47.28], [4.6, 1.66, 46.54], [0.25, 1.66, 45.81], [4.61, 1.66, 44.35], [0.27, 1.66, 43.61], [5.67, 3.4, 42.88], [0.28, 1.66, 41.42], [5.68, 3.39, 40.68], [4.58, 1.66, 39.95], [5.74, 3.4, 38.51], [4.71, 1.66, 37.82], [0.32, 1.67, 37.1], [4.74, 1.66, 35.73], [0.16, 1.68, 34.92], [5.8, 3.46, 34.18], [1.04, 10.34, 53.2], [3.5, 10.33, 52.36], [2.23, 1.66, 51.63], [3.43, 10.33, 50.21], [2.34, 1.66, 49.47], [1.27, 10.34, 48.74], [2.45, 1.66, 47.28], [1.35, 10.34, 46.54], [3.5, 10.34, 45.81], [1.37, 10.34, 44.35], [3.51, 10.34, 43.61], [2.42, 1.66, 42.88], [3.53, 10.34, 41.42], [2.43, 1.66, 40.68], [1.34, 10.34, 39.95], [2.57, 1.66, 38.44], [1.48, 10.36, 37.7], [3.62, 10.24, 37.0], [1.64, 0.21, 35.51], [3.69, 10.29, 34.87], [3.38, 1.65, 33.72], [4.28, 5.13, 53.2], [0.25, 5.13, 52.36], [5.48, 6.87, 51.63], [0.19, 5.13, 50.21], [5.58, 6.86, 49.47], [4.52, 5.13, 48.74], [5.7, 6.87, 47.28], [4.6, 5.13, 46.54], [0.25, 5.13, 45.81], [4.61, 5.13, 44.35], [0.27, 5.13, 43.61], [5.67, 6.87, 42.88], [0.28, 5.13, 41.42], [5.68, 6.87, 40.68], [4.58, 5.13, 39.95], [5.84, 6.87, 38.44], [4.76, 5.13, 37.71], [0.35, 5.01, 36.92], [4.78, 5.3, 35.53], [0.43, 5.14, 34.76], [6.31, 6.88, 33.91], [1.04, 3.39, 53.2], [3.5, 3.39, 52.36], [2.23, 5.13, 51.63], [3.43, 3.39, 50.21], [2.34, 5.13, 49.47], [1.27, 3.39, 48.74], [2.45, 5.13, 47.28], [1.35, 3.39, 46.54], [3.5, 3.4, 45.81], [1.37, 3.39, 44.35], [3.51, 3.39, 43.61], [2.42, 5.13, 42.88], [3.53, 3.39, 41.42], [2.43, 5.13, 40.68], [1.34, 3.4, 39.95], [2.46, 5.12, 38.5], [1.49, 3.39, 37.69], [3.62, 3.49, 36.97], [1.61, 3.17, 35.47], [3.69, 3.44, 34.84], [2.6, 5.12, 34.1], [1.04, 6.87, 53.2], [3.5, 6.86, 52.36], [2.23, 8.6, 51.63], [3.43, 6.86, 50.21], [2.34, 8.6, 49.47], [1.27, 6.86, 48.74], [2.45, 8.6, 47.28], [1.35, 6.87, 46.54], [3.5, 6.87, 45.81], [1.37, 6.87, 44.35], [3.51, 6.87, 43.61], [2.42, 8.6, 42.88], [3.53, 6.87, 41.42], [2.43, 8.6, 40.68], [1.34, 6.87, 39.95], [2.47, 8.61, 38.5], [1.46, 6.86, 37.83], [3.59, 6.86, 37.13], [1.54, 6.82, 35.73], [3.44, 6.86, 35.0], [2.51, 8.61, 34.19]], "largest_force_eV_per_A": 0.035}, "run_times": ["structure search with the learned potential PET-MAD and D3 (206 atoms): 723 s on 16 vCPUs (Intel Xeon).", "r²SCAN+rVV10 potentials and edges of a bulk crystal in our DFT code, 2 runs (3 to 16 atoms): 3 to 14 s each on 16 vCPUs (AMD EPYC).", "HSE06 band edges of a bulk crystal in our DFT code, 2 runs (3 to 16 atoms): 7 to 12 s each on 16 vCPUs (Intel Xeon).", "r²SCAN+rVV10 relaxation of a slab in our DFT code, 3 runs (80 to 206 atoms): 92 to 3,047 s each on 16 vCPUs (AMD EPYC, Intel Xeon).", "r²SCAN+rVV10 single point of a slab in our DFT code, 3 runs (80 to 206 atoms): 46 to 322 s each on 16 vCPUs (AMD EPYC)."]}